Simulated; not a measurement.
{"material": "F-43m AlSb(110) on I4₁/amd ZrSiO₄(100)", "family": "junctions of semiconductors and insulators", "design": {"substrate": "ZrSiO4", "film": "AlSb", "fit": 1}, "method": "One abrupt interface between two stoichiometric slabs in vacuum, at 0 K, with the film strained to the substrate. Indices are on the axes of each space group's standard setting. Each crystal was relaxed beforehand in r²SCAN+rVV10 in VASP. The learned potential PET-MAD ranked its faces and endings, and with D3 chose the arrangement, and but for magnetic metals and some other magnets set the film's thinning and inner displacements and each slab's far face, which DFT holds as they are. r²SCAN+rVV10 in our DFT code (PAW, 480 eV, dipole correction) relaxed up to 6 Å on each side of the interface, and the same atoms of each slab alone, for up to three pairs of endings. The values are those of the pair with the highest work of separation less the cost of its two cuts, which is the potential's less what the bare slabs gain in DFT. Band edges are those of the unstrained bulk crystals in HSE06, plus any spin–orbit shift from r²SCAN in VASP, lined up by the atoms' potentials in each slab's middle, and followed to the interface along any field there.", "check_against_measurements": {"summary": "The valence offsets were compared with published measurements on 103 pairs, whatever face was measured, and the conduction offsets on 40, many of them derived from measured gaps. They were 0.91 and 0.93 eV off (root mean square). Half of the valence offsets were within 0.38 eV, but 19 missed by over 1 eV, and the worst by 3.9 eV. Sorted afterwards, those with a face that is said to be made neutral by a partly filled plane, or with a warning of a field, did no better than predicting no change, and those with a gap of over 6 eV were about 1.2 eV off. The work and the dipole are unchecked. About a fifth of the library was added after this comparison: most of its magnets, ordered alloys and semimetals, every crystal of over 24 atoms, and those with Pr, Nd or a noble gas.", "properties": {"valence offset": {"bar": "missed, with a mean error in a change of 0.92 eV, against a bar of 0.35 and 1.76 for predicting no change", "least_change_taken_as_resolved": "0.95 eV"}, "conduction offset": {"bar": "missed, with a mean error in a change of 0.70 eV, against a bar of 0.35 and 1.42 for predicting no change", "least_change_taken_as_resolved": "0.95 eV"}}}, "known_limit": "Our DFT code often warns that a k-mesh, which is shifted off Γ, lacks the crystal's symmetry. For 107 bulk crystals with that warning, the HSE06 gaps were within 0.1 eV of VASP's. Its effect on the slabs is untested.", "warnings": ["Nothing tests how far the two crystals would react in time, or whether this interface could be grown. Other faces, endings or oxygen contents can give very different values."], "substrate": {"formula": "ZrSiO4", "space_group": "I4_1/amd", "lattice_lengths_A": [6.605, 6.605, 5.99], "face": "(100)", "cells_in_the_ending": 1, "outer_planes_before_relaxing": "O₂, Zr₂Si₂O₄ at 1.2 Å, O₂ at 2.4 Å", "on_the_relaxed_bare_face": "each element's outermost atom lies at a depth of 0.0 Å for O, 1.1 Å for Si and 1.2 Å for Zr", "hse06_gap_eV": 6.49, "r2scan_rvv10_gap_without_spin_orbit_coupling_eV": 5.27, "spin_orbit_coupling_included": true, "bare_ionisation_energy_eV": 9.01, "bare_electron_affinity_eV": 2.52}, "film": {"formula": "AlSb", "space_group": "F-43m", "lattice_lengths_A": [6.165, 6.165, 6.165], "face": "(110)", "cells_in_the_ending": 1, "outer_planes_before_relaxing": "AlSb, AlSb at 2.2 Å", "on_the_relaxed_bare_face": "each element's outermost atom lies at a depth of 0.0 Å for Sb and 0.8 Å for Al", "note": "The lattice lengths are the unstrained crystal's, and the bare levels the strained film's.", "hse06_gap_eV": 1.55, "r2scan_rvv10_gap_without_spin_orbit_coupling_eV": 1.45, "spin_orbit_coupling_included": true, "bare_ionisation_energy_eV": 5.04, "bare_electron_affinity_eV": 3.48}, "fit": "3 cells of AlSb(110) on 2 of ZrSiO₄(100), with [001] along [001], in 79.1 Å² and 210 atoms; the film is strained by +1.0% and −2.9% in the plane and +1.0% along its normal", "values": {"valence_offset_eV": 4.63, "conduction_offset_eV": -0.3, "work_of_separation_J_per_m2": 1.08, "shortest_distance_across_A": 1.83, "interface_dipole_eV": 0.67, "alignment": "straddling (type I), with the lower conduction edge in AlSb and the higher valence edge in AlSb"}, "standard_errors": {}, "definitions": {"valence_offset_eV": "The film's valence edge less the substrate's.", "conduction_offset_eV": "The film's conduction edge less the substrate's.", "work_of_separation_J_per_m2": "The energy to part the interface into two relaxed slabs, with the film still strained.", "shortest_distance_across_A": "The shortest distance between an atom of the substrate and one of the film.", "interface_dipole_eV": "How far joining raises the film's levels against the substrate's, from where a common vacuum level puts them."}, "search": ["the learned potential PET-MAD, with D3's dispersion, relaxed 32 placings, and has a work of separation of 1.17 J/m² for this one", "ZrSiO₄ ends, before relaxing and in one cell of its face, in O₂, Zr₂Si₂O₄ at 1.2 Å, O₂ at 2.4 Å", "AlSb ends, before relaxing and in one cell of its face, in AlSb, AlSb at 2.2 Å"], "other_endings": [], "bonding": "shortest distance across 1.83 Å (Al–O, the film's atom first); contacts within 1.17 times their covalent radii and 0.7 Å of both atoms' shortest: Al–O 5.1 per nm² at 1.83–1.97 Å, Sb–Zr 5.1 per nm² at 2.96–3.44 Å", "structure": {"cell_A": [[5.99, 0.0, 0.0], [0.0, 13.211, 0.0], [0.0, 0.0, 56.0]], "symbols": "O O Zr Zr Si Si O O O O O O O O Zr Zr Si Si O O O O O O O O Zr Zr Si Si O O O O O O O O Zr Zr Si Si O O O O O O O O Zr Zr Si Si O O O O O O O O Zr Zr Si Si O O O O O O O O Zr Zr Si Si O O O O O O O O Zr Zr Si Si O O O O O O O O Zr Zr Si Si O O O O O O O O Zr Zr Si Si O O O O O O O O Zr Zr Si Si O O O O O O O O Zr Zr Si Si O O O O O O Al Sb Al Sb Al Sb Al Sb Al Sb Al Sb Al Sb Al Sb Al Sb Al Sb Al Sb Al Sb Al Sb Al Sb Al Sb Al Sb Al Sb Al Sb Al Sb Al Sb Al Sb Al Sb Al Sb Al Sb Al Sb Al Sb Al Sb Al Sb Al Sb Al Sb Al Sb Al Sb Al Sb", "substrate_atoms": 144, "positions_from_the_learned_potential_A": [[4.75, 3.3, 6.64], [5.73, 13.21, 6.64], [1.43, 13.21, 7.86], [3.07, 3.3, 7.86], [5.96, 3.3, 7.7], [4.52, 13.21, 7.7], [1.11, 2.11, 7.69], [3.39, 1.19, 7.69], [1.11, 4.49, 7.69], [3.39, 5.41, 7.68], [5.5, 13.21, 9.05], [4.98, 3.3, 9.05], [1.9, 13.21, 9.9], [2.59, 3.3, 9.9], [4.51, 3.3, 11.11], [5.97, 13.21, 11.11], [2.99, 13.21, 11.12], [1.51, 3.3, 11.12], [4.06, 5.38, 11.12], [0.44, 4.52, 11.12], [4.06, 1.22, 11.12], [0.44, 2.08, 11.12], [2.57, 3.3, 12.33], [1.92, 0.0, 12.33], [4.92, 3.3, 13.2], [5.57, 0.0, 13.2], [1.5, 0.0, 14.42], [2.99, 3.3, 14.42], [0.0, 3.3, 14.42], [4.49, 0.0, 14.42], [1.07, 2.08, 14.42], [3.42, 1.22, 14.42], [1.07, 4.52, 14.42], [3.42, 5.39, 14.42], [5.57, 0.0, 15.64], [4.92, 3.3, 15.64], [1.92, 0.0, 16.5], [2.57, 3.3, 16.5], [4.49, 3.3, 17.72], [0.0, 0.0, 17.72], [2.99, 0.0, 17.72], [1.5, 3.3, 17.72], [4.07, 5.39, 17.72], [0.42, 4.52, 17.72], [4.07, 1.22, 17.72], [0.42, 2.08, 17.72], [2.57, 3.3, 18.94], [1.92, 0.0, 18.94], [4.92, 3.3, 19.81], [5.57, 0.0, 19.81], [1.49, 13.21, 20.99], [3.0, 3.31, 21.0], [0.0, 3.31, 21.01], [4.49, 13.21, 21.02], [1.07, 2.09, 21.05], [3.42, 1.22, 21.05], [1.08, 4.52, 21.02], [3.42, 5.4, 21.05], [5.57, 13.18, 22.23], [4.92, 3.35, 22.24], [1.87, 13.15, 23.11], [2.56, 3.35, 23.14], [4.48, 3.28, 24.29], [5.98, 13.2, 24.3], [2.99, 13.2, 24.27], [1.47, 3.25, 24.34], [4.14, 5.4, 24.28], [0.46, 4.52, 24.41], [4.08, 1.19, 24.2], [0.34, 2.09, 24.26], [2.49, 2.93, 25.55], [2.13, 6.47, 25.65], [4.75, 9.91, 6.64], [5.73, 6.6, 6.64], [1.43, 6.6, 7.86], [3.07, 9.91, 7.86], [5.96, 9.91, 7.7], [4.52, 6.6, 7.7], [1.11, 8.72, 7.69], [3.39, 7.79, 7.69], [1.11, 11.1, 7.69], [3.39, 12.02, 7.68], [5.5, 6.6, 9.05], [4.98, 9.91, 9.05], [1.9, 6.6, 9.9], [2.59, 9.91, 9.9], [4.51, 9.91, 11.11], [5.97, 6.61, 11.11], [2.99, 6.6, 11.12], [1.51, 9.91, 11.12], [4.06, 11.99, 11.12], [0.44, 11.13, 11.12], [4.06, 7.83, 11.12], [0.44, 8.69, 11.12], [2.57, 9.91, 12.33], [1.92, 6.61, 12.33], [4.92, 9.91, 13.2], [5.57, 6.61, 13.2], [1.5, 6.61, 14.42], [2.99, 9.91, 14.42], [0.0, 9.91, 14.42], [4.49, 6.61, 14.42], [1.07, 8.69, 14.42], [3.42, 7.82, 14.42], [1.07, 11.13, 14.42], [3.42, 11.99, 14.42], [5.57, 6.61, 15.64], [4.92, 9.91, 15.64], [1.92, 6.61, 16.5], [2.57, 9.91, 16.5], [4.49, 9.91, 17.72], [0.0, 6.61, 17.72], [2.99, 6.61, 17.72], [1.5, 9.91, 17.72], [4.07, 11.99, 17.72], [0.42, 11.13, 17.72], [4.07, 7.82, 17.72], [0.42, 8.69, 17.72], [2.57, 9.91, 18.94], [1.92, 6.61, 18.94], [4.92, 9.91, 19.81], [5.57, 6.61, 19.81], [1.51, 6.6, 20.99], [3.0, 9.91, 20.99], [0.01, 9.9, 21.0], [4.5, 6.61, 21.02], [1.08, 8.68, 21.03], [3.43, 7.82, 21.05], [1.08, 11.12, 21.02], [3.42, 11.99, 21.02], [5.59, 6.6, 22.24], [4.94, 9.91, 22.23], [1.89, 6.57, 23.15], [2.59, 9.93, 23.12], [4.53, 9.9, 24.25], [0.02, 6.6, 24.29], [3.03, 6.59, 24.3], [1.54, 9.92, 24.35], [4.05, 11.97, 24.2], [0.43, 11.1, 24.39], [4.07, 7.83, 24.16], [0.5, 8.68, 24.27], [2.62, 10.01, 25.56], [2.0, 0.25, 25.55], [3.71, 1.63, 48.56], [4.93, 3.83, 49.36], [0.2, 3.84, 47.0], [1.71, 1.63, 46.85], [3.24, 1.63, 44.67], [4.75, 3.83, 44.72], [0.23, 3.82, 42.49], [1.73, 1.62, 42.49], [3.22, 1.62, 40.29], [4.72, 3.82, 40.29], [0.23, 3.82, 38.09], [1.73, 1.62, 38.09], [3.22, 1.62, 35.89], [4.72, 3.82, 35.89], [0.23, 3.82, 33.68], [1.73, 1.62, 33.68], [3.19, 1.62, 31.41], [4.72, 3.8, 31.52], [0.19, 3.84, 29.28], [1.67, 1.64, 29.19], [2.81, 1.51, 26.75], [4.55, 3.78, 27.29], [3.71, 6.04, 48.56], [4.93, 8.24, 49.36], [0.2, 8.24, 47.0], [1.71, 6.04, 46.85], [3.24, 6.03, 44.67], [4.75, 8.23, 44.72], [0.23, 8.22, 42.49], [1.73, 6.02, 42.49], [3.22, 6.02, 40.29], [4.72, 8.22, 40.29], [0.23, 8.22, 38.09], [1.73, 6.02, 38.09], [3.22, 6.02, 35.89], [4.72, 8.22, 35.89], [0.23, 8.22, 33.68], [1.73, 6.02, 33.68], [3.25, 6.01, 31.5], [4.69, 8.25, 31.53], [0.23, 8.25, 29.36], [1.67, 6.04, 29.39], [3.11, 6.1, 27.19], [4.94, 8.07, 27.09], [3.71, 10.44, 48.56], [4.93, 12.64, 49.36], [0.2, 12.64, 47.0], [1.71, 10.44, 46.85], [3.24, 10.43, 44.67], [4.75, 12.64, 44.72], [0.23, 12.63, 42.49], [1.73, 10.42, 42.49], [3.22, 10.42, 40.29], [4.72, 12.63, 40.29], [0.23, 12.63, 38.09], [1.73, 10.42, 38.09], [3.22, 10.42, 35.89], [4.72, 12.63, 35.89], [0.23, 12.63, 33.68], [1.73, 10.42, 33.68], [3.21, 10.45, 31.47], [4.72, 12.64, 31.5], [0.2, 12.65, 29.28], [1.72, 10.44, 29.28], [3.39, 10.34, 27.19], [4.76, 12.72, 27.11]], "relaxed_positions_A": [[4.75, 3.3, 6.64], [5.73, 13.21, 6.64], [1.43, 13.21, 7.86], [3.07, 3.3, 7.86], [5.96, 3.3, 7.7], [4.52, 13.21, 7.7], [1.11, 2.11, 7.69], [3.39, 1.19, 7.69], [1.11, 4.49, 7.69], [3.39, 5.41, 7.68], [5.5, 13.21, 9.05], [4.98, 3.3, 9.05], [1.9, 13.21, 9.9], [2.59, 3.3, 9.9], [4.51, 3.3, 11.11], [5.97, 13.21, 11.11], [2.99, 13.21, 11.12], [1.51, 3.3, 11.12], [4.06, 5.38, 11.12], [0.44, 4.52, 11.12], [4.06, 1.22, 11.12], [0.44, 2.08, 11.12], [2.57, 3.3, 12.33], [1.92, 0.0, 12.33], [4.92, 3.3, 13.2], [5.57, 0.0, 13.2], [1.5, 0.0, 14.42], [2.99, 3.3, 14.42], [0.0, 3.3, 14.42], [4.49, 0.0, 14.42], [1.07, 2.08, 14.42], [3.42, 1.22, 14.42], [1.07, 4.52, 14.42], [3.42, 5.39, 14.42], [5.57, 0.0, 15.64], [4.92, 3.3, 15.64], [1.92, 0.0, 16.5], [2.57, 3.3, 16.5], [4.49, 3.3, 17.72], [0.0, 0.0, 17.72], [2.99, 0.0, 17.72], [1.5, 3.3, 17.72], [4.07, 5.39, 17.72], [0.42, 4.52, 17.72], [4.07, 1.22, 17.72], [0.42, 2.08, 17.72], [2.57, 3.3, 18.94], [1.92, 0.0, 18.94], [4.92, 3.3, 19.81], [5.57, 0.0, 19.81], [1.49, 13.21, 21.03], [3.0, 3.31, 21.03], [0.0, 3.31, 21.02], [4.49, 13.21, 21.03], [1.07, 2.09, 21.04], [3.42, 1.22, 21.05], [1.08, 4.53, 21.01], [3.42, 5.4, 21.04], [5.58, 13.18, 22.23], [4.91, 3.35, 22.23], [1.88, 13.17, 23.12], [2.56, 3.34, 23.13], [4.47, 3.29, 24.33], [5.98, 13.21, 24.34], [2.99, 13.21, 24.29], [1.47, 3.25, 24.34], [4.14, 5.41, 24.25], [0.47, 4.53, 24.38], [4.1, 1.19, 24.22], [0.33, 2.09, 24.26], [2.49, 2.93, 25.55], [2.12, 6.46, 25.64], [4.75, 9.91, 6.64], [5.73, 6.6, 6.64], [1.43, 6.6, 7.86], [3.07, 9.91, 7.86], [5.96, 9.91, 7.7], [4.52, 6.6, 7.7], [1.11, 8.72, 7.69], [3.39, 7.79, 7.69], [1.11, 11.1, 7.69], [3.39, 12.02, 7.68], [5.5, 6.6, 9.05], [4.98, 9.91, 9.05], [1.9, 6.6, 9.9], [2.59, 9.91, 9.9], [4.51, 9.91, 11.11], [5.97, 6.61, 11.11], [2.99, 6.6, 11.12], [1.51, 9.91, 11.12], [4.06, 11.99, 11.12], [0.44, 11.13, 11.12], [4.06, 7.83, 11.12], [0.44, 8.69, 11.12], [2.57, 9.91, 12.33], [1.92, 6.61, 12.33], [4.92, 9.91, 13.2], [5.57, 6.61, 13.2], [1.5, 6.61, 14.42], [2.99, 9.91, 14.42], [0.0, 9.91, 14.42], [4.49, 6.61, 14.42], [1.07, 8.69, 14.42], [3.42, 7.82, 14.42], [1.07, 11.13, 14.42], [3.42, 11.99, 14.42], [5.57, 6.61, 15.64], [4.92, 9.91, 15.64], [1.92, 6.61, 16.5], [2.57, 9.91, 16.5], [4.49, 9.91, 17.72], [0.0, 6.61, 17.72], [2.99, 6.61, 17.72], [1.5, 9.91, 17.72], [4.07, 11.99, 17.72], [0.42, 11.13, 17.72], [4.07, 7.82, 17.72], [0.42, 8.69, 17.72], [2.57, 9.91, 18.94], [1.92, 6.61, 18.94], [4.92, 9.91, 19.81], [5.57, 6.61, 19.81], [1.51, 6.6, 21.02], [2.99, 9.91, 21.02], [0.01, 9.91, 21.01], [4.5, 6.61, 21.03], [1.08, 8.69, 21.02], [3.43, 7.83, 21.04], [1.08, 11.12, 21.01], [3.42, 11.99, 21.01], [5.6, 6.62, 22.24], [4.94, 9.91, 22.23], [1.9, 6.59, 23.15], [2.59, 9.93, 23.11], [4.53, 9.9, 24.27], [0.03, 6.6, 24.33], [3.04, 6.6, 24.29], [1.54, 9.92, 24.35], [4.03, 11.97, 24.19], [0.43, 11.11, 24.39], [4.06, 7.84, 24.14], [0.5, 8.68, 24.28], [2.64, 9.98, 25.56], [1.99, 0.27, 25.56], [3.7, 1.57, 48.57], [4.93, 3.77, 49.37], [0.19, 3.78, 47.01], [1.7, 1.57, 46.86], [3.24, 1.57, 44.68], [4.74, 3.77, 44.73], [0.22, 3.76, 42.5], [1.72, 1.56, 42.5], [3.21, 1.56, 40.3], [4.71, 3.76, 40.3], [0.22, 3.76, 38.1], [1.72, 1.56, 38.1], [3.21, 1.56, 35.9], [4.71, 3.76, 35.9], [0.22, 3.76, 33.69], [1.72, 1.56, 33.69], [3.19, 1.55, 31.44], [4.7, 3.74, 31.52], [0.2, 3.75, 29.33], [1.68, 1.56, 29.21], [2.85, 1.54, 26.8], [4.61, 3.73, 27.26], [3.7, 5.98, 48.57], [4.93, 8.18, 49.37], [0.19, 8.18, 47.01], [1.7, 5.98, 46.86], [3.24, 5.97, 44.68], [4.74, 8.17, 44.73], [0.22, 8.16, 42.5], [1.72, 5.96, 42.5], [3.21, 5.96, 40.3], [4.71, 8.16, 40.3], [0.22, 8.16, 38.1], [1.72, 5.96, 38.1], [3.21, 5.96, 35.9], [4.71, 8.16, 35.9], [0.22, 8.16, 33.69], [1.72, 5.96, 33.69], [3.25, 5.95, 31.52], [4.69, 8.18, 31.52], [0.24, 8.16, 29.38], [1.68, 5.96, 29.39], [3.09, 6.02, 27.19], [4.92, 7.99, 27.1], [3.7, 10.38, 48.57], [4.93, 12.58, 49.37], [0.19, 12.58, 47.01], [1.7, 10.38, 46.86], [3.24, 10.37, 44.68], [4.74, 12.58, 44.73], [0.22, 12.57, 42.5], [1.72, 10.37, 42.5], [3.21, 10.37, 40.3], [4.71, 12.57, 40.3], [0.22, 12.57, 38.1], [1.72, 10.37, 38.1], [3.21, 10.37, 35.9], [4.71, 12.57, 35.9], [0.22, 12.57, 33.69], [1.72, 10.37, 33.69], [3.2, 10.38, 31.5], [4.7, 12.57, 31.51], [0.2, 12.59, 29.31], [1.73, 10.37, 29.27], [3.39, 10.28, 27.2], [4.75, 12.65, 27.12]], "largest_force_eV_per_A": 0.046}, "run_times": ["structure search with the learned potential PET-MAD and D3 (210 atoms): 471 s on 16 vCPUs (Intel Xeon).", "r²SCAN+rVV10 potentials and edges of a bulk crystal in our DFT code, 2 runs (2 to 12 atoms): 5 to 8 s each on 16 vCPUs (AMD EPYC).", "HSE06 band edges of a bulk crystal in our DFT code, 2 runs (2 to 12 atoms): 9 to 15 s each on 16 vCPUs (AMD EPYC).", "r²SCAN+rVV10 relaxation of a slab in our DFT code, 3 runs (66 to 210 atoms): 95 to 1,738 s each on 16 vCPUs (AMD EPYC).", "r²SCAN+rVV10 single point of a slab in our DFT code, 3 runs (66 to 210 atoms): 86 to 224 s each on 16 vCPUs (AMD EPYC, Intel Xeon)."]}